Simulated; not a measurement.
{"property": "nucleation of a metal on a surface: a small cluster, flat against heaped", "metal": "Mn", "atoms": 6, "substrate": "Ru(0001), with a quarter layer of O in hcp hollows (2×2)", "series": ["Mn clusters on Ru(0001), with a quarter layer of O in hcp hollows (2×2), by the number of atoms", "Clusters of 6 atoms on Ru(0001), with a quarter layer of O in hcp hollows (2×2), by the metal", "Clusters of 6 Mn atoms, by the substrate"], "slab": "The slab was cut from the bulk crystal, with 4 atomic layers. The lowest 2 are held at the bulk's places. Its cell has 68 atoms.", "method": "Plane-wave PAW DFT, with a dipole correction, a 3×3 k-mesh and 0.15 eV of Gaussian smearing, from which the energies are extrapolated to none. r²SCAN+rVV10 (cutoff 570 eV) chose the structures. RPBE (510 eV) and PBEsol (510 eV) relaxed those again wherever they give a value, with no wider search. All are on r²SCAN+rVV10's lattice. In the DFT code each final energy had a search for lower electronic states with collinear spins, which doesn't try every magnetic order. There is no spin–orbit, zero-point or thermal term, and no vibrations were calculated. The free atom is in each method's lowest state, which needn't be the real atom's.", "search": "The learned potentials PET-MAD-S v1.6.0 and PET-OMat-S v1.0.0 (with D3) and a third one relaxed 506 random, grown and altered starts, and any that split or came within 4.3 Å of its periodic image was dropped. r²SCAN+rVV10 at 450 eV on a 2×2 k-mesh shifted off Γ began to relax 16 of their low structures, and went on with 8, of which 5 had the full settings. A potential also chose some of the relaxations' steps, but every structure here ends on DFT's own forces (at most 0.06 eV/Å, or 0.08 in the other relaxed methods).", "definitions": "A cluster is heaped if an atom sits on top of others, or stands over 1.2 Å above one and clearly further from the slab, so an upright one counts. Any other is called flat, and can be tilted, puckered or even three-dimensional. Either may be a saddle. One under which a bond of the slab has parted counts apart, as reacted. Reactions, alloying and defects weren't searched for. But for their difference, the energies are of the lower of flat and heaped, and a positive binding is a gain.", "known_errors": "This method missed our own marks against measurements. In r²SCAN+rVV10, dimers' binding on metals had a median error of 47% (0.09 eV; always guessing the measured median gives 34%), too strong in 6 of 14, with the right sign in 10 of 11 changes over 0.1 eV. Lone atoms' binding, nearly all on metals, had a median error of 26% (0.53 eV; always guessing the measured median gives 15%), too strong in 21 of 26, with the right sign in 48 of 62 changes over 0.1 eV. Whether the flat cluster of six is the lower gave the observed wetting in 50 of 59 pairs, and wrongly said 'wets' in 9 and 'does not wet' in 0, while guessing that metals alone are wetted gets 50. No nitride, silica or passivated face was among these. A search of twice the effort from another seed, on 25 random pairs of this sort, ended over 0.1 eV lower for 8 of 129 structures and as much higher for 1 (by at most 1.2 eV, or 11% of that one's binding against free atoms). It found 6 forms that the first hadn't, and missed 3. With a denser mesh (and a metal one layer thicker) or a wider sheet, the binding per atom of 12 clusters of four against free atoms moved by at most 0.09 eV (2%). Heaped less flat moved by at most 0.11 eV (10% of its mean size), but for one case whose new search missed the lowest heap, by 2.0 eV.", "doubts": ["Some of these results are doubtful; see the notes after them."], "energies_eV": {"heaped less flat, for the whole cluster (positive if flat is lower)": {"r²SCAN+rVV10": 0.9, "PBEsol": 0.46}, "binding per atom, against lone adatoms": {"r²SCAN+rVV10": 0.17, "RPBE": 0.26, "PBEsol": 0.36}, "binding of the last atom, against a lone adatom": {"r²SCAN+rVV10": 0.0, "RPBE": 0.11, "PBEsol": 0.25}, "binding per atom, against free atoms": {"r²SCAN+rVV10": 3.39, "RPBE": 2.79, "PBEsol": 3.85}, "binding against two clusters, of 4 and 2 atoms": {"r²SCAN+rVV10": -0.21, "RPBE": -0.04, "PBEsol": 0.12}, "binding against two clusters, of 3 and 3 atoms": {"r²SCAN+rVV10": -0.37, "RPBE": -0.04, "PBEsol": 0.08}}, "agreement_on_the_sign": {"heaped less flat, for the whole cluster (positive if flat is lower)": "all 2 methods agree", "binding per atom, against lone adatoms": "all 3 methods agree"}, "changes_of_form": ["In RPBE the heaped cluster reacted with the surface."], "reacted_over_the_lowest_intact_in_r²SCAN+rVV10_eV": -5.49, "structures_in_r²SCAN+rVV10": {"surface_cell_ang": [[10.79, 0.0], [-5.39, 9.34]], "flat": {"shape": "planar", "raised_atoms": 0, "distances_between_neighbours_ang": [2.62, 2.62, 2.72, 2.76, 2.76, 2.78, 2.78, 2.87, 2.87], "each_atom's_nearest_in_the_slab_ang": ["Ru 2.53, Ru 2.63, Ru 2.64", "Ru 2.59, Ru 2.61, Ru 2.61", "Ru 2.53, Ru 2.63, Ru 2.64", "O 1.95", "O 1.97", "O 1.95"], "heights_over_the_clean_slab's_highest_atom_but_H_ang": [1.0, 1.0, 1.0, 1.09, 1.12, 1.09], "largest_move_of_a_slab_atom_but_H_ang": 0.24, "bader_charge_e": 3.0, "atoms'_Hirshfeld_moments_muB": [4.5, 4.5, 4.5, -3.9, 4.2, -3.9], "moment_of_the_cell_muB": 8.2, "work_function_eV": 3.94, "binding_within_the_cluster_lifted_off_and_frozen_eV": 6.04, "binding_of_that_frozen_cluster_to_the_slab_eV": 14.33, "distance_to_its_periodic_image_ang": 5.1, "atoms_from_its_middle_ang": ["Mn -2.86 1.57 -0.05", "Mn 0.00 -3.16 -0.05", "Mn 2.86 1.57 -0.05", "Mn 1.36 -0.74 0.04", "Mn 0.00 1.50 0.07", "Mn -1.36 -0.74 0.04"], "nearest_slab_atoms_ang": ["O -2.80 -1.70 -0.86", "O 2.80 -1.70 -0.86", "O 0.00 3.20 -0.91", "Ru 4.02 2.28 -2.18", "Ru -4.02 2.28 -2.18", "Ru 0.00 -4.67 -2.15", "Ru 1.32 -2.42 -2.17", "Ru -1.32 -2.42 -2.17", "Ru -2.73 0.00 -2.15", "Ru 2.72 0.00 -2.15", "Ru -1.42 2.28 -2.14", "Ru 1.41 2.28 -2.14", "Ru 0.00 -0.06 -2.18", "O -5.39 3.07 -0.92"]}, "heaped": {"shape": "three-dimensional", "raised_atoms": 1, "distances_between_neighbours_ang": [2.46, 2.5, 2.6, 2.61, 2.67, 2.74, 2.78, 2.88, 2.89, 2.97, 3.11], "each_atom's_nearest_in_the_slab_ang": ["O 1.91", "O 1.97", "O 1.91", "Ru 2.59, Ru 2.60, Ru 2.66", "Ru 2.52, Ru 2.63, Ru 2.65", "O 4.15"], "heights_over_the_clean_slab's_highest_atom_but_H_ang": [1.08, 1.08, 1.08, 1.05, 1.0, 3.06], "largest_move_of_a_slab_atom_but_H_ang": 0.23, "bader_charge_e": 2.63, "atoms'_Hirshfeld_moments_muB": [4.0, -4.1, 3.7, -4.4, -4.4, -4.6], "moment_of_the_cell_muB": -8.0, "work_function_eV": 3.52, "binding_within_the_cluster_lifted_off_and_frozen_eV": 6.8, "binding_of_that_frozen_cluster_to_the_slab_eV": 12.67, "distance_to_its_periodic_image_ang": 5.3, "atoms_from_its_middle_ang": ["Mn 1.96 -0.37 -0.31", "Mn 0.49 1.78 -0.31", "Mn -1.00 -0.35 -0.32", "Mn 0.51 -2.68 -0.34", "Mn -2.39 1.93 -0.39", "Mn 0.44 -0.32 1.67"], "nearest_slab_atoms_ang": ["O 3.38 -1.24 -1.25", "O -2.33 -1.36 -1.25", "O 0.61 3.52 -1.22", "Ru -3.51 2.64 -2.54", "Ru -0.81 -2.06 -2.49", "Ru -2.23 0.36 -2.50", "Ru 1.83 -2.06 -2.50", "Ru 0.52 0.32 -2.51", "Ru -0.90 2.65 -2.46", "Ru 0.51 -4.29 -2.47", "Ru 3.23 0.40 -2.53", "Ru 1.94 2.63 -2.51", "O -4.95 3.40 -1.33"]}, "reacted": {"shape": "planar", "distances_between_neighbours_ang": [2.82, 2.82, 2.83, 2.83, 2.84, 2.84, 2.87, 2.89, 2.89], "each_atom's_nearest_in_the_slab_ang": ["O 1.94, O 1.94", "O 1.94, O 1.94", "O 1.86", "O 1.86", "O 1.94, O 1.94", "O 1.86"], "heights_over_the_clean_slab's_highest_atom_but_H_ang": [1.08, 1.08, 0.89, 0.9, 1.08, 0.89], "slab_bonds_parted": {"O–Ru": 9}, "largest_move_of_a_slab_atom_but_H_ang": 3.21, "bader_charge_e": 5.94, "atoms'_Hirshfeld_moments_muB": [4.0, 4.0, -4.1, -4.1, 4.0, -4.1], "moment_of_the_cell_muB": 0.7, "work_function_eV": 4.54, "distance_to_its_periodic_image_ang": 5.1, "atoms_from_its_middle_ang": ["Mn 1.44 -0.83 0.09", "Mn -1.44 -0.83 0.09", "Mn -2.83 1.62 -0.09", "Mn 2.83 1.64 -0.09", "Mn 0.01 1.66 0.09", "Mn -0.01 -3.26 -0.09"], "nearest_slab_atoms_ang": ["O 0.01 -1.76 1.00", "O -1.52 0.88 1.00", "O 1.53 0.88 1.01", "Ru -4.05 2.39 -2.19", "Ru 0.04 -4.70 -2.19", "Ru 4.10 2.36 -2.20", "Ru -1.36 -2.33 -2.15", "Ru -2.70 -0.02 -2.15", "Ru 1.34 2.39 -2.14", "Ru 2.74 -0.04 -2.14", "Ru -1.32 2.32 -2.16", "Ru 1.35 -2.30 -2.16", "Ru 0.02 0.01 -2.13"]}}, "lone_adatom": {"binding_against_the_free_atom_eV": {"r²SCAN+rVV10": 3.23, "RPBE": 2.54, "PBEsol": 3.49}, "in_r²SCAN+rVV10": {"each_atom's_nearest_in_the_slab_ang": ["O 2.03"], "heights_over_the_clean_slab's_highest_atom_but_H_ang": [0.93], "largest_move_of_a_slab_atom_but_H_ang": 0.16, "bader_charge_e": 0.82, "atoms'_Hirshfeld_moments_muB": [4.6], "moment_of_the_cell_muB": 2.5, "work_function_eV": 4.5}}, "free_atom's_unpaired_electrons": {"r²SCAN+rVV10": 5.0, "RPBE": 5.0, "PBEsol": 5.0}, "clean_slab_in_r²SCAN+rVV10": {"work_function_eV": 5.3}, "other_runs": "Those of the lone adatom, the clean slab and the other references are in this pair's record of two atoms, and each smaller cluster's in its own.", "notes_on_the_results": {"doubts": ["With 4, 5 and 6 Mn a learned potential gave a lower structure that came too near its periodic image, such as an endless chain, so a larger cell may hold a lower and longer shape.", "With 2, 3, 4, 5 and 6 Mn a reacted structure lies lower in r²SCAN+rVV10, so the intact ones that the energies use are only metastable.", "The clean slab is magnetic in r²SCAN+rVV10, which may be an artefact, and the energies there include whatever of that magnetism the metal quenches."]}, "run_times": ["relaxations with a learned potential, and not DFT, 5 runs (74 atoms): 1 to 26 s each on one shared H100.", "search for a cluster's structures on the learned potential PET-MAD-S v1.6.0 (74 atoms): 793 s on 8 vCPUs (Intel Xeon).", "search for a cluster's structures on the learned potential PET-OMat-S v1.0.0 (74 atoms): 346 s on 8 vCPUs (Intel Xeon).", "r²SCAN+rVV10 points of a first look at a cluster, in the DFT code, 7 runs (74 atoms): 306 to 1,476 s each on 8 vCPUs (AMD EPYC, Intel Xeon).", "r²SCAN+rVV10 points of a first look at a cluster (first steps chosen on PET-OMat-S v1.0.0, corrected to them), in the DFT code, 4 runs (74 atoms): 371 to 1,101 s each on 8 vCPUs (AMD EPYC, Intel Xeon).", "r²SCAN+rVV10 points of a first look at a cluster (first steps chosen on PET-MAD-S v1.6.0, corrected to them), in the DFT code, 5 runs (74 atoms): 687 to 1,543 s each on 8 vCPUs (AMD EPYC, Intel Xeon).", "r²SCAN+rVV10 points that relax a cluster, in the DFT code, 3 runs (74 atoms): 344 to 515 s each on 8 vCPUs (AMD EPYC, Intel Xeon).", "r²SCAN+rVV10 points that relax a cluster (first steps chosen on PET-OMat-S v1.0.0, corrected to them), in the DFT code, 3 runs (74 atoms): 435 to 1,492 s each on 8 vCPUs (AMD EPYC, AMD EPYC 9755, Intel Xeon).", "r²SCAN+rVV10 points that relax a cluster (first steps chosen on PET-MAD-S v1.6.0, corrected to them), in the DFT code (74 atoms): 991 s on 8 vCPUs (AMD EPYC 9755).", "r²SCAN+rVV10 points that relax a cluster, with the search for lower states (first steps chosen on PET-OMat-S v1.0.0, corrected to them), in the DFT code, 3 runs (74 atoms): 3,622 to 5,458 s each on 16 vCPUs (Intel Xeon).", "r²SCAN+rVV10 points that relax a cluster, with the search for lower states, in the DFT code, 2 runs (74 atoms): 2,861 to 3,274 s each on 16 vCPUs (Intel Xeon).", "RPBE points that relax a cluster, with the search for lower states (first steps chosen on PET-OMat-S v1.0.0, corrected to them), in the DFT code (74 atoms): 1,839 s on 16 vCPUs (Intel Xeon).", "PBEsol points that relax a cluster, with the search for lower states (first steps chosen on PET-OMat-S v1.0.0, corrected to them), in the DFT code (74 atoms): 1,610 s on 16 vCPUs (Intel Xeon).", "r²SCAN+rVV10 single points of a cluster lifted off its slab, with the search for lower states, in the DFT code, 2 runs (6 atoms): 418 to 527 s each on 8 vCPUs (AMD EPYC).", "RPBE points that relax a cluster, with the search for lower states, in the DFT code (74 atoms): 4,368 s on 16 vCPUs (Intel Xeon).", "PBEsol points that relax a cluster, with the search for lower states, in the DFT code (74 atoms): 4,201 s on 16 vCPUs (Intel Xeon)."]}